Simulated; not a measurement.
{"material": "amorphous Al₄₁Si₃₈Y₂₁ oxide", "family": "silicate, aluminate and oxynitride glasses", "design": {"Al": 41, "Mg": 0, "Sr": 0, "La": 0, "Y": 21, "Sc": 0, "Ta": 0, "Ti": 0, "nitrogen": 0}, "nominal_atomic_percent": {"Al": 15.24, "Si": 14.13, "Y": 7.81, "O": 62.83}, "method": "One small cell of this glass, which a learned potential quenched from the melt. r²SCAN in the DFT code relaxed the atoms without spin, in a cell whose volume the potential had set, and HSE06 was run on the result. A gap lies between a cell's highest filled and lowest empty levels at Γ, so tail and defect states count. The formation energy is from the elements' crystals and O₂ and N₂ molecules, with no correction. The quench is many orders of magnitude faster than any real melt's, and the glass has no hydrogen or pores, so a deposited film may be denser or lighter. This composition may crystallise or unmix when it is really melted.", "check_against_measurements": "None of these values has been checked against measurements.", "atoms_in_the_cell": {"Al": 12, "O": 49, "Si": 11, "Y": 6}, "shows_crystalline_order": false, "formation_energy_ev_per_atom": -3.178, "r2scan_gap_ev": 4.631, "hse06_gap_ev": 5.735, "relaxation": {"converged": true, "steps": 6, "energy_change_ev": -0.077, "largest_force_left_ev_per_angstrom": 0.049}, "structure_from_the_learned_potential": {"cubic_cell_side_angstrom": 10.116, "positions_angstrom": {"Al": [[1.992, 0.949, 0.708], [5.677, 3.532, 8.257], [6.616, 5.695, 6.677], [9.825, 3.242, 1.477], [7.429, 1.634, 0.07], [4.263, 3.111, 3.383], [1.188, 5.39, 9.758], [5.619, 6.492, 9.724], [9.814, 9.875, 9.294], [3.049, 9.347, 5.813], [7.857, 2.599, 7.016], [3.114, 6.239, 5.048]], "O": [[1.519, 6.954, 0.342], [6.688, 6.525, 2.429], [5.454, 7.087, 6.514], [5.221, 8.997, 2.557], [9.767, 4.029, 3.134], [9.739, 6.478, 3.963], [3.491, 9.926, 4.253], [9.434, 8.373, 8.454], [0.218, 1.07, 8.31], [7.02, 5.777, 4.922], [6.788, 8.826, 8.036], [7.028, 2.198, 8.552], [9.936, 4.762, 0.584], [5.182, 1.569, 3.236], [2.577, 4.384, 9.773], [7.899, 1.528, 5.576], [5.854, 5.357, 8.42], [2.046, 5.454, 3.823], [4.633, 5.582, 0.796], [1.788, 2.988, 7.127], [0.84, 2.028, 1.278], [6.548, 9.349, 5.462], [9.437, 8.027, 1.537], [1.066, 9.543, 0.3], [8.097, 2.714, 1.371], [1.933, 8.277, 2.47], [6.11, 0.627, 0.622], [9.186, 9.168, 5.51], [3.47, 3.47, 1.925], [6.718, 3.879, 6.689], [0.738, 5.444, 8.046], [4.487, 6.39, 3.899], [2.661, 1.171, 9.136], [3.315, 5.064, 6.326], [5.769, 4.112, 3.419], [0.377, 4.746, 5.648], [3.349, 2.946, 4.833], [4.374, 2.758, 7.319], [3.443, 0.422, 1.525], [2.304, 7.698, 5.709], [5.003, 3.203, 9.88], [2.056, 0.393, 6.603], [9.343, 3.294, 7.455], [4.425, 9.424, 7.038], [4.765, 8.031, 10.0], [8.474, 0.22, 0.12], [8.106, 6.6, 7.282], [7.383, 7.124, 9.91], [7.846, 0.206, 3.403]], "Si": [[3.352, 3.469, 6.336], [0.921, 8.174, 1.249], [3.898, 4.103, 0.517], [7.957, 10.049, 5.024], [5.806, 8.622, 6.693], [5.996, 5.75, 3.707], [1.697, 1.348, 7.8], [4.31, 0.179, 2.933], [7.95, 7.705, 8.467], [0.493, 4.148, 7.144], [0.504, 5.113, 4.063]], "Y": [[7.251, 9.087, 1.6], [4.653, 0.025, 9.347], [7.269, 2.378, 3.438], [10.093, 7.373, 6.112], [8.745, 6.056, 1.991], [3.808, 7.395, 1.902]]}}, "structure_relaxed_by_dft": {"cubic_cell_side_angstrom": 10.116, "positions_angstrom": {"Al": [[2.002, 0.94, 0.714], [5.675, 3.542, 8.28], [6.617, 5.694, 6.68], [9.847, 3.235, 1.466], [7.426, 1.636, 0.079], [4.236, 3.125, 3.394], [1.201, 5.377, 9.742], [5.599, 6.511, 9.719], [9.817, 9.873, 9.322], [3.045, 9.369, 5.799], [7.841, 2.6, 7.011], [3.121, 6.239, 5.076]], "O": [[1.526, 6.926, 0.367], [6.703, 6.518, 2.435], [5.452, 7.078, 6.483], [5.241, 9.005, 2.576], [9.792, 4.051, 3.108], [9.769, 6.471, 3.956], [3.495, 9.943, 4.239], [9.416, 8.388, 8.465], [0.215, 1.064, 8.334], [7.033, 5.771, 4.924], [6.764, 8.821, 8.014], [7.028, 2.183, 8.552], [9.935, 4.743, 0.555], [5.17, 1.584, 3.215], [2.588, 4.364, 9.761], [7.89, 1.529, 5.565], [5.851, 5.37, 8.418], [2.072, 5.449, 3.831], [4.61, 5.601, 0.788], [1.787, 2.981, 7.14], [0.849, 2.016, 1.269], [6.545, 9.343, 5.438], [9.442, 8.003, 1.53], [1.071, 9.527, 0.312], [8.104, 2.714, 1.384], [1.927, 8.269, 2.481], [6.116, 0.617, 0.633], [9.182, 9.187, 5.497], [3.446, 3.486, 1.934], [6.698, 3.877, 6.697], [0.746, 5.438, 8.034], [4.503, 6.405, 3.917], [2.667, 1.159, 9.135], [3.315, 5.06, 6.35], [5.749, 4.123, 3.424], [0.377, 4.749, 5.642], [3.344, 2.929, 4.854], [4.368, 2.765, 7.352], [3.451, 0.405, 1.522], [2.299, 7.716, 5.699], [5.034, 3.208, 9.913], [2.04, 0.398, 6.603], [9.333, 3.3, 7.45], [4.425, 9.419, 7.017], [4.783, 8.062, 10.042], [8.482, 0.227, 0.147], [8.101, 6.624, 7.26], [7.367, 7.147, 9.893], [7.837, 0.223, 3.394]], "Si": [[3.352, 3.461, 6.356], [0.932, 8.158, 1.258], [3.909, 4.106, 0.526], [7.943, 10.056, 5.012], [5.794, 8.609, 6.667], [6.006, 5.756, 3.718], [1.693, 1.342, 7.812], [4.323, 0.18, 2.923], [7.941, 7.717, 8.454], [0.492, 4.14, 7.131], [0.531, 5.103, 4.061]], "Y": [[7.236, 9.063, 1.587], [4.664, 0.014, 9.336], [7.244, 2.378, 3.425], [10.07, 7.386, 6.062], [8.763, 6.036, 1.976], [3.797, 7.389, 1.93]]}}, "run_times": ["a learned potential's quench at 7 K/ps in LAMMPS, 4 melts to a run, 4 runs (398 to 401 atoms): 4,666 to 4,752 s each on 4 vCPUs (AMD EPYC).", "a learned potential's quench of 6 small cells in LAMMPS (78 atoms): 250 s on 4 vCPUs (AMD EPYC).", "r²SCAN relaxation, 6 runs (78 atoms): 32 to 46 s each on 16 vCPUs (AMD EPYC, Intel Xeon).", "r²SCAN single point, 6 runs (78 atoms): 7 to 11 s each on 16 vCPUs (AMD EPYC).", "HSE06 single point, 6 runs (78 atoms): 10 to 34 s each on 16 vCPUs (AMD EPYC, Intel Xeon)."]}